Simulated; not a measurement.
{"material": "amorphous Si₅₃Al₃₂Sc₁₅ oxynitride with 20% N", "family": "silicate, aluminate and oxynitride glasses", "design": {"Al": 32, "Mg": 0, "Sr": 0, "La": 0, "Y": 0, "Sc": 15, "Ta": 0, "Ti": 0, "nitrogen": 20}, "nominal_atomic_percent": {"Si": 20.35, "Al": 12.29, "Sc": 5.76, "O": 49.28, "N": 12.32}, "method": "One small cell of this glass, which a learned potential quenched from the melt. r²SCAN in the DFT code relaxed the atoms without spin, in a cell whose volume the potential had set, and HSE06 was run on the result. A gap lies between a cell's highest filled and lowest empty levels at Γ, so tail and defect states count. The formation energy is from the elements' crystals and O₂ and N₂ molecules, with no correction. The quench is many orders of magnitude faster than any real melt's, and the glass has no hydrogen or pores, so a deposited film may be denser or lighter. This composition may crystallise, unmix or lose nitrogen when it is really melted.", "check_against_measurements": "None of these values has been checked against measurements.", "atoms_in_the_cell": {"Al": 10, "N": 10, "O": 40, "Sc": 4, "Si": 17}, "shows_crystalline_order": false, "formation_energy_ev_per_atom": -2.632, "r2scan_gap_ev": 3.348, "hse06_gap_ev": 4.587, "relaxation": {"converged": true, "steps": 7, "energy_change_ev": -0.076, "largest_force_left_ev_per_angstrom": 0.04}, "structure_from_the_learned_potential": {"cubic_cell_side_angstrom": 10.072, "positions_angstrom": {"Al": [[7.76, 4.885, 7.871], [5.387, 5.177, 6.322], [1.771, 8.178, 4.152], [8.131, 8.505, 3.156], [9.159, 6.018, 2.502], [1.859, 2.158, 2.209], [9.827, 6.329, 5.263], [6.865, 10.066, 6.453], [3.149, 3.792, 6.887], [0.433, 3.124, 7.57]], "N": [[0.848, 2.304, 3.687], [5.477, 3.619, 0.719], [6.33, 8.711, 9.911], [1.455, 3.723, 6.141], [6.572, 1.755, 5.929], [7.492, 5.017, 2.284], [5.729, 2.953, 3.419], [1.701, 7.216, 2.583], [6.56, 6.671, 7.726], [2.802, 5.107, 0.857]], "O": [[7.117, 0.486, 8.153], [4.269, 6.467, 2.776], [7.84, 4.746, 9.618], [3.539, 2.12, 1.944], [1.265, 7.204, 5.588], [3.697, 5.64, 6.699], [0.177, 5.59, 1.07], [8.859, 6.16, 6.802], [1.142, 9.79, 4.295], [4.087, 7.657, 8.668], [1.432, 6.694, 9.158], [8.822, 0.051, 3.42], [4.296, 8.904, 1.631], [4.517, 3.527, 5.726], [3.705, 8.564, 4.225], [6.242, 4.076, 7.486], [8.036, 3.557, 4.574], [0.847, 1.728, 0.91], [8.844, 7.101, 4.028], [8.601, 8.265, 8.549], [3.527, 1.99, 7.45], [0.9, 4.115, 8.933], [5.481, 5.948, 0.06], [2.831, 9.285, 6.621], [8.928, 7.748, 1.695], [4.346, 0.539, 9.475], [6.325, 8.326, 3.225], [5.35, 9.283, 6.236], [2.411, 4.535, 3.478], [6.24, 5.371, 4.815], [9.282, 1.404, 5.589], [4.164, 1.033, 4.791], [1.296, 9.522, 9.736], [0.68, 1.479, 8.343], [0.029, 5.002, 4.11], [8.725, 3.375, 7.163], [3.875, 4.041, 8.689], [8.853, 0.289, 10.061], [7.924, 8.693, 6.13], [5.86, 0.977, 1.414]], "Sc": [[0.672, 7.802, 0.814], [5.325, 2.362, 8.21], [2.593, 7.142, 7.411], [2.691, 0.417, 8.292]], "Si": [[6.795, 4.796, 0.751], [7.952, 7.518, 7.22], [5.133, 2.381, 1.912], [3.993, 9.64, 5.508], [0.324, 0.782, 9.811], [10.042, 0.848, 4.19], [1.187, 3.837, 4.442], [6.833, 4.318, 3.732], [5.61, 7.328, 9.023], [4.77, 8.026, 2.942], [2.736, 5.853, 2.488], [5.169, 9.81, 0.572], [8.112, 2.537, 5.816], [7.734, 9.492, 9.235], [1.289, 5.249, 9.977], [5.233, 2.28, 4.937], [4.243, 4.667, 0.052]]}}, "structure_relaxed_by_dft": {"cubic_cell_side_angstrom": 10.072, "positions_angstrom": {"Al": [[7.763, 4.883, 7.893], [5.409, 5.207, 6.352], [1.76, 8.184, 4.158], [8.124, 8.512, 3.157], [9.18, 6.022, 2.524], [1.854, 2.209, 2.183], [9.839, 6.347, 5.27], [6.885, 10.056, 6.445], [3.145, 3.803, 6.887], [0.441, 3.09, 7.557]], "N": [[0.821, 2.318, 3.656], [5.488, 3.634, 0.744], [6.321, 8.726, 9.906], [1.456, 3.721, 6.133], [6.581, 1.744, 5.922], [7.493, 5.037, 2.299], [5.718, 2.968, 3.435], [1.679, 7.216, 2.591], [6.535, 6.672, 7.724], [2.803, 5.109, 0.84]], "O": [[7.122, 0.484, 8.149], [4.256, 6.473, 2.767], [7.861, 4.786, 9.638], [3.537, 2.137, 1.934], [1.287, 7.203, 5.604], [3.7, 5.641, 6.713], [0.184, 5.586, 1.054], [8.852, 6.162, 6.811], [1.12, 9.793, 4.291], [4.078, 7.651, 8.683], [1.416, 6.662, 9.129], [8.804, 0.067, 3.411], [4.288, 8.912, 1.623], [4.53, 3.505, 5.766], [3.704, 8.56, 4.231], [6.265, 4.066, 7.482], [8.012, 3.591, 4.605], [0.866, 1.73, 0.88], [8.863, 7.121, 4.034], [8.585, 8.256, 8.553], [3.487, 1.97, 7.461], [0.921, 4.076, 8.935], [5.496, 5.944, 0.063], [2.855, 9.284, 6.623], [8.924, 7.736, 1.693], [4.362, 0.549, 9.456], [6.315, 8.321, 3.211], [5.374, 9.263, 6.235], [2.4, 4.524, 3.452], [6.213, 5.395, 4.814], [9.29, 1.425, 5.584], [4.173, 1.024, 4.801], [1.295, 9.511, 9.748], [0.684, 1.447, 8.327], [0.027, 5.016, 4.112], [8.737, 3.371, 7.172], [3.904, 4.016, 8.688], [8.856, 0.28, 10.065], [7.938, 8.684, 6.122], [5.848, 0.981, 1.432]], "Sc": [[0.65, 7.783, 0.814], [5.31, 2.327, 8.157], [2.597, 7.136, 7.413], [2.696, 0.38, 8.308]], "Si": [[6.806, 4.809, 0.767], [7.938, 7.514, 7.221], [5.133, 2.392, 1.927], [4.023, 9.626, 5.511], [0.326, 0.768, 9.799], [10.028, 0.854, 4.175], [1.175, 3.837, 4.431], [6.816, 4.341, 3.738], [5.61, 7.332, 9.037], [4.764, 8.029, 2.933], [2.721, 5.86, 2.473], [5.163, 9.822, 0.576], [8.115, 2.547, 5.818], [7.738, 9.49, 9.232], [1.285, 5.234, 9.965], [5.234, 2.273, 4.943], [4.254, 4.663, 0.05]]}}, "run_times": ["a learned potential's quench at 7 K/ps in LAMMPS, 4 melts to a run, 4 runs (401 atoms): 3,861 to 4,899 s each on 4 vCPUs (AMD EPYC).", "a learned potential's quench of 6 small cells in LAMMPS (81 atoms): 202 s on 4 vCPUs (AMD EPYC).", "r²SCAN relaxation, 6 runs (78 to 81 atoms): 16 to 91 s each on 16 vCPUs (AMD EPYC, Intel Xeon).", "r²SCAN single point, 6 runs (78 to 81 atoms): 5 to 20 s each on 16 vCPUs (AMD EPYC, Intel Xeon).", "HSE06 single point, 6 runs (78 to 81 atoms): 11 to 37 s each on 16 vCPUs (AMD EPYC, Intel Xeon)."]}